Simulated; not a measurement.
{"material": "Fm-3m Co(111) on F-43m BP(111)B", "family": "metals on semiconductors and insulators", "design": {"substrate": "BP", "film": "Co Fm-3m", "fit": 1}, "method": "One abrupt interface between two stoichiometric slabs in vacuum, at 0 K, with the film strained to the substrate. Indices are on the axes of each space group's standard setting. Each crystal was relaxed beforehand in r²SCAN+rVV10 in VASP. The learned potential PET-MAD ranked its faces and endings, and with D3 chose the arrangement, and but for magnetic metals and some other magnets set the film's thinning and inner displacements and each slab's far face, which DFT holds as they are. r²SCAN+rVV10 in our DFT code (PAW, 480 eV, dipole correction) relaxed up to 6 Å on each side of the interface, and the same atoms of each slab alone, for up to three pairs of endings. The values are those of the pair whose joined cell has the lowest energy in that DFT, once their unlike far faces are allowed for. The joined cells have the same atoms, and what one far face costs more than another is taken from single points of the same method, on slabs as wide as one repeat of the ending, which have those far faces, as the potential relaxed them, under the same top. Band edges are those of the unstrained bulk crystals in HSE06, plus any spin–orbit shift, lined up by the atoms' potentials in each slab's middle, and followed to the interface along any field there.", "check_against_measurements": {"summary": "The barriers were compared with published measurements on 249 pairs, whatever face was measured and with a pair's two barriers related by its measured gap, and were 0.45 eV off for electrons and 0.53 for holes (root mean square), with the largest misses on wide gaps. Their differences between two substrates under one metal beat predicting none, though for electrons only narrowly without the gaps of over 5 eV, but those between two metals on one substrate didn't: they were 0.44 eV off against 0.38, though 70% of those measured at 0.2 eV or more had the right sign. The works were compared with those of 62 pairs, mostly from liquid drops on ceramics or glass and then raised by 28% (the median by which the solid metals' calculated surface energies exceed their liquids' measured surface tensions), and were 0.76 J/m² too high on average, most of all on nitrides, SiC and diamond, and their differences were worse than predicting none (1.04 against 0.54 J/m²). The dipole is unchecked. Where two metals' barriers were calculated to differ by 0.65 eV or more, the measured difference was typically a third of that, so a ranking of metals is the calculation's, and may not hold in real contacts. The 25 electron barriers that were calculated at 0.6 eV or less, with 1.5 eV or more for holes, were 0.5 eV too low on average. About a fifth of the library was added after this comparison: most of its magnets, ordered alloys and semimetals, every crystal of over 24 atoms, and those with Pr, Nd or a noble gas. Eleven electron barriers with those metals, seven of them Cr's, were then 0.77 eV off, or 0.43 without Cr on BN, which was 2.2 eV too low. Three more were stopped unfinished.", "properties": {"electron barrier": {"bar": "missed, with an error in a change of substrate of 0.63 eV, against a bar of 0.40 and 1.31 for predicting no change", "least_change_taken_as_resolved": "0.65 eV"}, "hole barrier": {"bar": "missed, with an error in a change of substrate of 0.80 eV, against a bar of 0.40 and 1.71 for predicting no change", "least_change_taken_as_resolved": "0.8 eV"}}, "failed": {"a barrier's change between two metals on one substrate": "an error of 0.44 eV, against a bar of 0.40 and 0.38 for predicting no change", "work of separation": "an error in a change of 1.04 J/m², against a bar of 0.45 and 0.54 for predicting no change"}}, "known_limit": "Against measurements of liquid metals on crystals with a gap, this method's works of separation did worse than predicting no change. They are those of ideal, clean faces, and can be many times the measured ones, above all on diamond, SiC and nitrides. Our DFT code often warns that a k-mesh, which is shifted off Γ, lacks the crystal's symmetry. For 107 bulk crystals with that warning, the HSE06 gaps were within 0.1 eV of VASP's. Its effect on the slabs is untested.", "warnings": ["Nothing tests how far the two crystals would react in time, or whether this interface could be grown. Other faces, endings or oxygen contents can give very different values."], "caution": "Some of these results are doubtful; see the notes after them.", "substrate": {"formula": "BP", "space_group": "F-43m", "lattice_lengths_A": [4.527, 4.527, 4.527], "face": "(111)B", "cells_in_the_ending": 4, "outer_planes_before_relaxing": "B, P₄ at 2.0 Å, B₄ at 2.6 Å", "on_the_relaxed_bare_face": "each element's outermost atom lies at a depth of 0.0 Å for B and 0.6 Å for P", "hse06_gap_eV": 1.95, "r2scan_rvv10_gap_without_spin_orbit_coupling_eV": 1.38, "spin_orbit_coupling_included": false, "bare_ionisation_energy_eV": 5.72, "bare_electron_affinity_eV": 3.78}, "film": {"formula": "Co", "space_group": "Fm-3m", "lattice_lengths_A": [3.502, 3.502, 3.502], "face": "(111)", "cells_in_the_ending": 1, "outer_planes_before_relaxing": "Co, Co at 2.0 Å", "note": "The lattice lengths are the unstrained crystal's, and the bare levels the strained film's.", "bare_work_function_eV": 5.31}, "fit": "7 cells of Co(111) on 4 of BP(111)B, with [3-1-2] along [10-1], in 35.5 Å² and 114 atoms; the film is strained by −2.3% and −2.3% in the plane and +2.5% along its normal", "values": {"electron_barrier_eV": 0.97, "hole_barrier_eV": 0.97, "work_of_separation_J_per_m2": 2.61, "shortest_distance_across_A": 1.93, "interface_dipole_eV": 0.56}, "standard_errors": {}, "definitions": {"electron_barrier_eV": "The substrate's conduction edge less the Fermi level.", "hole_barrier_eV": "The Fermi level less the substrate's valence edge.", "work_of_separation_J_per_m2": "The energy to part the interface into two relaxed slabs, with the film still strained.", "shortest_distance_across_A": "The shortest distance between an atom of the substrate and one of the film.", "interface_dipole_eV": "How far joining raises the film's levels against the substrate's, from where a common vacuum level puts them."}, "search": ["the learned potential PET-MAD, with D3's dispersion, relaxed 32 placings of 2 pairs of endings, and has a work of separation of 3.51 J/m² for this one", "BP(111)B is made neutral by a partly filled outer plane, and ends, before relaxing and in 4 cells of its face, in B, P₄ at 2.0 Å, B₄ at 2.6 Å", "the potential has no spin, and was given Ni in place of Co", "in the search, ferromagnetic Co kept its bulk's structure throughout"], "other_endings": ["in the same DFT with BP ending in P₃, B₄ at 0.7 Å, P₄ at 2.6 Å, which ranks 0.19 J/m² behind: electron barrier 1.13 eV, hole barrier 0.82 eV, dipole −0.32 eV and work of separation 2.69 J/m², with a bare ionisation energy of 6.45 eV for BP and Co–P nearest across (its joined cell's furthest atom, of B, moved 0.76 Å; less sure, for a field in a slab and states deep in a bare slab's gap)"], "bonding": "shortest distance across 1.93 Å (Co–B, the film's atom first); contacts within 1.17 times their covalent radii and 0.7 Å of both atoms' shortest: Co–B 8.5 per nm² at 1.93–2.05 Å, Co–P 14.1 per nm² at 2.24–2.50 Å", "structure": {"cell_A": [[6.402, 0.0, 0.0], [-3.201, 5.544, 0.0], [0.0, 0.0, 48.0]], "symbols": "B B B P P P P B B B B P P P P B B B B P P P P B B B B P P P P B B B B P P P P B B B B P P P P B B B B P P P P B B B B P P P P B B B B P P P P B Co Co Co Co Co Co Co Co Co Co Co Co Co Co Co Co Co Co Co Co Co Co Co Co Co Co Co Co Co Co Co Co Co Co Co Co Co Co Co Co Co Co", "substrate_atoms": 72, "positions_from_the_learned_potential_A": [[-1.55, 2.75, 7.16], [0.0, 0.06, 7.17], [1.55, 2.75, 7.16], [1.67, 0.9, 7.34], [-0.0, 3.78, 7.34], [4.74, 0.89, 7.34], [3.2, 3.7, 7.4], [0.0, 3.71, 9.38], [1.61, 0.92, 9.38], [3.2, 3.7, 9.44], [4.8, 0.92, 9.38], [3.2, 1.84, 10.04], [1.6, 4.63, 10.04], [0.0, 1.85, 10.03], [-1.59, 4.62, 10.04], [1.6, 4.62, 12.0], [3.2, 1.85, 12.0], [-1.6, 4.62, 12.0], [0.0, 1.85, 12.0], [-1.6, 2.77, 12.65], [-0.0, 0.0, 12.65], [1.6, 2.77, 12.65], [3.2, 0.0, 12.65], [0.0, 0.0, 14.62], [4.8, 2.77, 14.62], [3.2, 0.0, 14.62], [1.6, 2.77, 14.62], [0.0, 3.7, 15.27], [1.6, 0.92, 15.27], [3.2, 3.7, 15.27], [4.8, 0.92, 15.27], [1.6, 0.92, 17.23], [-0.0, 3.7, 17.23], [4.8, 0.92, 17.23], [3.2, 3.7, 17.23], [1.6, 4.62, 17.88], [3.2, 1.85, 17.88], [-1.6, 4.62, 17.88], [0.0, 1.85, 17.88], [3.2, 1.85, 19.84], [1.6, 4.62, 19.84], [-0.0, 1.85, 19.84], [-1.6, 4.62, 19.84], [0.0, 0.0, 20.5], [4.8, 2.77, 20.5], [3.2, 0.0, 20.5], [1.6, 2.77, 20.5], [-1.6, 2.77, 22.46], [-0.0, 0.0, 22.46], [1.6, 2.77, 22.46], [3.2, 0.0, 22.46], [1.6, 0.92, 23.11], [-0.0, 3.7, 23.11], [4.8, 0.92, 23.11], [3.2, 3.7, 23.11], [-0.02, 3.68, 25.07], [1.6, 0.92, 25.07], [3.21, 3.69, 25.07], [4.79, 0.93, 25.06], [3.19, 1.85, 25.72], [1.59, 4.61, 25.68], [-0.01, 1.84, 25.73], [-1.6, 4.62, 25.74], [1.62, 4.72, 27.55], [3.24, 1.88, 27.67], [-1.6, 4.61, 27.73], [-0.03, 1.83, 27.68], [-1.59, 2.77, 28.38], [-3.19, 5.54, 28.4], [1.58, 2.56, 28.5], [3.15, 0.07, 28.41], [1.33, 4.36, 29.15], [3.56, 1.39, 40.84], [4.94, 1.13, 38.76], [4.48, 2.45, 36.69], [3.56, 1.39, 34.62], [4.94, 1.13, 32.54], [4.48, 2.45, 30.47], [1.28, 0.6, 40.84], [2.65, 0.34, 38.76], [2.19, 1.66, 36.69], [1.28, 0.6, 34.62], [2.65, 0.34, 32.54], [2.19, 1.66, 30.47], [-0.1, 4.56, 40.84], [1.28, 4.3, 38.76], [4.02, 0.07, 36.69], [-0.1, 4.56, 34.62], [1.28, 4.3, 32.54], [4.02, 0.07, 30.47], [2.19, 5.35, 40.84], [-2.84, 5.09, 38.76], [-0.1, 0.86, 36.69], [2.19, 5.35, 34.62], [-2.84, 5.09, 32.54], [-0.1, 0.86, 30.47], [4.02, 3.77, 40.84], [-1.01, 3.5, 38.76], [-1.47, 4.82, 36.69], [4.02, 3.77, 34.62], [-1.01, 3.5, 32.54], [-1.47, 4.82, 30.47], [-0.55, 2.18, 40.84], [0.82, 1.92, 38.76], [0.36, 3.24, 36.69], [-0.55, 2.18, 34.62], [0.82, 1.92, 32.54], [0.36, 3.24, 30.47], [1.73, 2.98, 40.84], [3.11, 2.71, 38.76], [2.65, 4.03, 36.69], [1.73, 2.98, 34.62], [3.11, 2.71, 32.54], [2.65, 4.03, 30.47]], "relaxed_positions_A": [[-1.55, 2.75, 7.16], [0.0, 0.06, 7.17], [1.55, 2.75, 7.16], [1.67, 0.9, 7.34], [-0.0, 3.78, 7.34], [4.74, 0.89, 7.34], [3.2, 3.7, 7.4], [0.0, 3.71, 9.38], [1.61, 0.92, 9.38], [3.2, 3.7, 9.44], [4.8, 0.92, 9.38], [3.2, 1.84, 10.04], [1.6, 4.63, 10.04], [0.0, 1.85, 10.03], [-1.59, 4.62, 10.04], [1.6, 4.62, 12.0], [3.2, 1.85, 12.0], [-1.6, 4.62, 12.0], [0.0, 1.85, 12.0], [-1.6, 2.77, 12.65], [0.0, 0.0, 12.65], [1.6, 2.77, 12.65], [3.2, 0.0, 12.65], [0.0, 0.0, 14.62], [4.8, 2.77, 14.62], [3.2, 0.0, 14.62], [1.6, 2.77, 14.62], [0.0, 3.7, 15.27], [1.6, 0.92, 15.27], [3.2, 3.7, 15.27], [4.8, 0.92, 15.27], [1.6, 0.92, 17.23], [0.0, 3.7, 17.23], [4.8, 0.92, 17.23], [3.2, 3.7, 17.23], [1.6, 4.62, 17.88], [3.2, 1.85, 17.88], [-1.6, 4.62, 17.88], [0.0, 1.85, 17.88], [3.2, 1.85, 19.84], [1.6, 4.62, 19.84], [0.0, 1.85, 19.84], [-1.6, 4.62, 19.84], [0.0, 0.0, 20.5], [4.8, 2.77, 20.5], [3.2, 0.0, 20.5], [1.6, 2.77, 20.5], [-1.6, 2.77, 22.46], [0.0, 0.0, 22.46], [1.6, 2.77, 22.46], [3.2, 0.0, 22.46], [1.6, 0.92, 23.11], [0.0, 3.7, 23.11], [4.8, 0.92, 23.11], [3.2, 3.7, 23.11], [-0.01, 3.69, 25.06], [1.6, 0.92, 25.06], [3.21, 3.7, 25.06], [4.79, 0.92, 25.06], [3.19, 1.85, 25.71], [1.59, 4.6, 25.68], [-0.01, 1.84, 25.7], [-1.6, 4.63, 25.73], [1.63, 4.68, 27.58], [3.23, 1.9, 27.66], [-1.58, 4.62, 27.7], [-0.05, 1.86, 27.64], [-1.6, 2.79, 28.41], [-3.17, 5.57, 28.37], [1.55, 2.63, 28.45], [3.19, 0.08, 28.4], [1.39, 4.41, 29.26], [3.56, 1.38, 40.84], [4.93, 1.12, 38.76], [4.48, 2.44, 36.69], [3.57, 1.38, 34.66], [4.94, 1.11, 32.59], [4.52, 2.47, 30.61], [1.28, 0.59, 40.84], [2.65, 0.32, 38.76], [2.19, 1.64, 36.69], [1.28, 0.6, 34.66], [2.64, 0.33, 32.62], [2.17, 1.69, 30.58], [-0.1, 4.55, 40.84], [1.28, 4.28, 38.76], [4.02, 0.06, 36.69], [-0.1, 4.55, 34.65], [1.27, 4.29, 32.58], [3.94, 0.12, 30.56], [2.19, 5.34, 40.84], [-2.84, 5.08, 38.76], [-0.1, 0.85, 36.69], [2.19, 5.34, 34.65], [-2.82, 5.08, 32.64], [-0.11, 0.8, 30.57], [4.02, 3.76, 40.84], [-1.01, 3.49, 38.76], [-1.47, 4.81, 36.69], [4.02, 3.76, 34.66], [-1.01, 3.5, 32.62], [-1.46, 4.83, 30.63], [-0.55, 2.17, 40.84], [0.82, 1.91, 38.76], [0.36, 3.23, 36.69], [-0.55, 2.18, 34.65], [0.81, 1.9, 32.6], [0.38, 3.21, 30.58], [1.73, 2.96, 40.84], [3.11, 2.7, 38.76], [2.65, 4.02, 36.69], [1.73, 2.97, 34.64], [3.11, 2.68, 32.63], [2.7, 4.03, 30.66]], "largest_force_eV_per_A": 0.053}, "notes_on_the_results": {"warnings": ["The slab of BP carries a field, by which its levels are put 0.17 eV higher at the interface than in its middle. The values are less sure for that.", "Alone, the slab of BP has states deep in its gap, as a face that isn't fully reconstructed does. Its bare levels, the dipole and the work may therefore be far from a real surface's, and so may the line-up where the crystals hardly bond.", "The joined cell has rearranged, moving an atom of B in BP by 2.0 Å, and another search could end elsewhere.", "Alone, the slab of BP has rearranged, moving an atom of B by 2.2 Å. Its bare levels are that slab's, and the work is measured against it.", "The comparison with measurements ranked the pairs of endings by their works of separation less the learned potential's costs of cutting their faces, and wasn't repeated with this ranking."]}, "run_times": ["structure search with the learned potential PET-MAD and D3 (114 atoms): 327 s on 16 vCPUs (AMD EPYC).", "r²SCAN+rVV10 potentials and edges of a bulk crystal in our DFT code (2 atoms): 6 s on 16 vCPUs (Intel Xeon).", "HSE06 band edges of a bulk crystal in our DFT code (2 atoms): 7 s on 16 vCPUs (Intel Xeon).", "r²SCAN+rVV10 relaxation of a slab in our DFT code, 5 runs (42 to 114 atoms): 45 to 905 s each on 16 vCPUs (AMD EPYC).", "r²SCAN+rVV10 single point of a slab in our DFT code (114 atoms): 5,092 s on 16 vCPUs (AMD EPYC).", "r²SCAN+rVV10 single point of a slab in our DFT code, 3 runs (42 to 72 atoms): 42 to 115 s each on 16 vCPUs (AMD EPYC, Intel Xeon).", "r²SCAN+rVV10 single point of a slab in our DFT code (114 atoms): 266 s on 60 vCPUs (AMD EPYC).", "r²SCAN+rVV10 single points of two or three slabs that differ in their far faces, for the ranking, in our DFT code (72 to 80 atoms): 77 s on 16 vCPUs (Intel Xeon).", "HSE06 band edges of BP, at listed points and over the zone, in our DFT code (2 atoms): 7 s on 16 vCPUs (AMD EPYC)."]}